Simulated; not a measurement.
{"reaction": "Ru(CH2CHCH2)2(cod) + HCl → Ru(CH2CHCH2)(cod)Cl + CH3CHCH2", "what": "Protolysis in the gas: the Cl of HCl takes the place of CH2CHCH2 on Ru, and that leaves with its H.", "abbreviations": {"cod": "1,5-cyclooctadiene, C8H12", "CH2CHCH2": "allyl"}, "about": "One reaction of two uncharged molecules in the gas. The first is a precursor for atomic layer or chemical vapour deposition, a fragment of one or the product of its earlier exchanges, and the other a co-reactant, etchant, by-product or radical that it may meet. Such reactions run where doses overlap, and are only analogues of those on a surface. The reaction was listed by rule, so the same pair may react faster in another way, and its molecules may never have been made. Each is taken as a monomer, though some, such as BH3 and many of Al's, dimerise. Formulas show which atoms are joined, and no multiple bonds.", "method": {"program": "PySCF 2.15.1, in Gaussian basis sets with density fitting. Elements beyond Kr have scalar-relativistic core potentials, and lighter ones no relativity.", "search": "The learned potential OrbMol-v2 searched each molecule's shapes, conformers and spins. It sought the path from random guesses with the bonds half made, and by drawing the free molecules together, and followed each saddle down on both sides. Isomers of one complex are taken to interconvert freely.", "structures": "The lowest few forms of each molecule and the lowest path's saddles were relaxed in ωB97X-D3(BJ), in def2-TZVP with def2-SVP on C and H. So were that path's intermediates, and the reactants' complex and the deepest one where the potential binds them by over 34 kJ/mol, in one whole spin. That functional also gave the harmonic vibrations (by finite differences), the dipoles, the Mayer bond orders and the Hirshfeld charges, whose free atoms are spherical, spin-restricted Hartree–Fock ones.", "energies": "Single points on those structures in def2-TZVPD, with no counterpoise correction. ωB97M-V is the main method, and each molecule has the spin that is lowest in it. Open shells are unrestricted, and so is a singlet saddle, pair's complex or molecule with a partly filled d shell, where ωB97X-D3(BJ) finds that lower. Those states were tested for stability only in that functional, from which the others start. The d⁰ molecules of Cr, Ru and Os were tested too, unless a doubt says otherwise, but are taken as open shells only where all four functionals prefer that by 8 kJ/mol or more, since exact exchange favours it. Other singlet molecules are restricted and untested. r²SCAN has no exact exchange, and usually puts barriers too low. Spin–orbit coupling is left out, but for the levels of free O, OH and halogen atoms, which are from separate first-order PBE0 runs in our DFT code.", "thermal_terms": "Ideal gases at 1 bar, of rigid rotors with unscaled harmonic vibrations, each in one conformer. The entropy of modes under about 100 cm⁻¹ is damped by Grimme's formula. All the methods share these terms.", "rates": "Transition-state theory from the free reactants over each saddle, with Eckart's tunnelling. That is in series with their meeting, as hard spheres 5 Å across, and with the products' parting, by detailed balance with such a meeting (or for a single product, with its falling apart at kT/h). They're forward rates, in the limit of high pressure, with any complex in a steady state. An error of 10 kJ/mol changes one eightfold at 300 °C. The shared entropies' error can be tenfold too, and isn't in the spread."}, "known_errors": ["Against measurements on small molecules, ωB97M-V missed three of our five marks. Its reaction enthalpies are off by 7 kJ/mol on average (8%) in 27 cases with no transition metal, which passed, and by 20 (24%) in 14 with one, which missed. Its 16 rates of abstraction are off threefold on average, which passed. Its 12 other rates are off twentyfold, and their changes between like cases by 106%, which missed. The worst are its only two of transition metals: Ti(NMe2)4 with NH3 is ten million times too slow, for no known reason, and Fe(CO)4 with H2, which changes spin, 20,000 times too fast. Its 20 activation energies are off by 7 kJ/mol (42%), which missed. In that order CCSD(T), which lacks that Ti case, is off by 6%, 16%, elevenfold, eightfold and 21%. Four more cases have no calculated rate. Nearly all the rates are of silanes and germanes, and none is of Mo, W, Ru, Rh or Ir, nor of an exchange between centres, a silylation, an addition to an oxo or a transfer of O.", "In 47 random cases with a rate, most of them small, a separate search from other random starts gave one over ten times higher in 1 (2%), by 300,000 times, and over ten times lower in 2.", "DFT refines only the potential's lowest saddle for a stage, unless that fails. "], "molecules": {"Ru(CH2CHCH2)2(cod)": {"spin": "singlet", "reacting_bonds": ["Ru–C 2.17 Å, order 0.49; summed over that group's 3 donor atoms, 1.85"], "charges_e": ["Ru +0.40"], "dipole_D": 0.11, "symmetry_number": 2}, "HCl": {"spin": "singlet", "reacting_bonds": ["H–Cl 1.28 Å, order 0.99"], "dipole_D": 1.26, "symmetry_number": 1}, "Ru(CH2CHCH2)(cod)Cl": {"spin": "singlet", "reacting_bonds": ["Ru–Cl 2.35 Å, order 0.82"], "charges_e": ["Ru +0.41"], "dipole_D": 5.25, "symmetry_number": 1}, "CH3CHCH2": {"spin": "singlet", "reacting_bonds": ["H–C 1.10 Å, order 0.96"], "dipole_D": 0.39, "symmetry_number": 1}}, "reaction_enthalpy_at_298_K_kJ_mol": {"ωB97M-V": -7.5, "PW6B95-D3(BJ)": -15.8, "PBE0-D3(BJ)": -12.6, "r²SCAN-D4": -16.6, "range": "9.1 kJ/mol, 69% of their mean size", "signs": "agree"}, "of_which_zero_point_kJ_mol": 3.4, "reaction_entropy_at_298_K_J_mol_K": 72.2, "ωB97M-V_reaction_free_energy_at_1_bar_kJ_mol": {"100 °C": -34.1, "200 °C": -40.6, "300 °C": -46.9, "400 °C": -53.0}, "paths": [{"whole_spin": "singlet", "tries": 216, "path": "The lowest found. A lower one may exist.", "stages": [{"saddle_between": "the reactants' complex and an intermediate that of the reacting bonds has only the old Ru–C and the new H–C, by descents on the potential, whose saddle is like this one", "imaginary_mode_cm-1": "976i", "enthalpy_over_the_free_reactants_at_298_K_kJ_mol": {"ωB97M-V": 56.9, "PW6B95-D3(BJ)": 52.9, "PBE0-D3(BJ)": 46.3, "r²SCAN-D4": 45.4, "range": "11.5 kJ/mol, 23% of their mean size", "signs": "agree"}, "of_which_zero_point_kJ_mol": 3.4, "entropy_at_298_K_J_mol_K": -140.8, "parting": ["Ru–C 2.15 Å, order 0.53; summed over that group's 3 donor atoms, 1.60", "H–Cl 1.77 Å, order 0.42"], "forming": ["Ru–Cl 3.70 Å, order 0.08", "H–C 1.35 Å, order 0.42"], "other_bonds_between_the_two": ["Ru–H 2.13 Å, order 0.14"], "charge_on_the_first_reactants_atoms_e": 0.39, "structure_Å": "Ru 0.00 0.00 0.00; C -0.94 -1.99 0.37; H -0.33 -2.77 -0.08; H -1.28 -2.16 1.40; C -1.76 -1.18 -0.44; H -2.65 -0.73 0.01; C -1.28 -0.68 -1.67; H -1.89 0.03 -2.22; H -0.66 -1.31 -2.32; C 0.29 2.18 -0.70; H 0.52 2.36 -1.75; H 0.98 2.63 0.02; C -1.01 1.87 -0.34; H -1.78 1.81 -1.11; C -1.38 1.54 1.03; H -0.87 2.12 1.82; H -2.46 1.54 1.20; C 1.61 0.65 1.38; H 1.22 1.52 1.92; C 1.14 -0.59 1.81; H 0.40 -0.60 2.63; C 1.88 -1.89 1.60; H 2.73 -1.94 2.31; H 1.21 -2.72 1.88; C 2.37 -2.08 0.16; H 3.40 -1.73 0.05; H 2.39 -3.15 -0.08; C 1.49 -1.37 -0.87; H 0.97 -2.04 -1.55; C 1.76 -0.08 -1.35; H 1.41 0.16 -2.36; C 2.91 0.75 -0.84; H 3.85 0.32 -1.22; H 2.85 1.75 -1.28; C 2.96 0.85 0.70; H 3.67 0.13 1.11; H 3.35 1.84 0.99; Cl -2.02 -0.44 3.08; H -1.32 0.34 1.64"}, {"saddle_between": "an intermediate that of the reacting bonds has only the old Ru–C and the new H–C and the products' complex, by descents on the potential, whose saddle is like this one", "imaginary_mode_cm-1": "146i", "enthalpy_over_the_free_reactants_at_298_K_kJ_mol": {"ωB97M-V": 65.6, "PW6B95-D3(BJ)": 59.9, "PBE0-D3(BJ)": 69.6, "r²SCAN-D4": 65.5, "range": "9.7 kJ/mol, 15% of their mean size", "signs": "agree"}, "of_which_zero_point_kJ_mol": 10.7, "entropy_at_298_K_J_mol_K": -125.4, "parting": ["Ru–C 2.18 Å, order 0.59; summed over that group's 3 donor atoms, 1.34", "H–Cl 2.46 Å, order 0.06"], "forming": ["Ru–Cl 3.65 Å, order 0.17", "H–C 1.12 Å, order 0.83"], "charge_on_the_first_reactants_atoms_e": 0.57, "structure_Å": "Ru 0.00 0.00 0.00; C -1.54 -2.22 0.02; H -1.09 -3.00 -0.61; H -2.44 -2.59 0.53; C -1.81 -0.96 -0.73; H -2.68 -0.38 -0.40; C -1.10 -0.58 -1.85; H -1.41 0.29 -2.44; H -0.49 -1.31 -2.39; C 0.07 1.97 -0.77; H 0.06 2.09 -1.86; H 0.84 2.58 -0.28; C -1.20 1.82 -0.12; H -2.09 1.70 -0.75; C -1.28 1.47 1.22; H -0.55 1.82 1.95; H -2.20 1.08 1.65; C 1.79 0.87 1.32; H 1.41 1.85 1.62; C 1.26 -0.23 1.94; H 0.43 -0.11 2.65; C 1.81 -1.63 1.89; H 2.63 -1.71 2.63; H 1.01 -2.29 2.25; C 2.29 -2.08 0.50; H 3.35 -1.82 0.34; H 2.24 -3.18 0.45; C 1.47 -1.51 -0.65; H 0.92 -2.25 -1.23; C 1.74 -0.30 -1.30; H 1.39 -0.20 -2.33; C 2.88 0.63 -0.97; H 3.81 0.23 -1.42; H 2.70 1.59 -1.48; C 3.09 0.87 0.53; H 3.76 0.12 0.95; H 3.59 1.84 0.68; Cl -1.64 -1.12 3.06; H -0.88 -2.01 0.90"}], "lowest_complexes_found": [{"what": "the products' complex", "enthalpy_over_the_free_reactants_at_298_K_kJ_mol": {"ωB97M-V": -74.3, "PW6B95-D3(BJ)": -74.6, "PBE0-D3(BJ)": -67.2, "r²SCAN-D4": -66.5, "range": "8.1 kJ/mol, 11% of their mean size", "signs": "agree"}, "entropy_at_298_K_J_mol_K": -127.3, "parting": ["Ru–C 2.38 Å, order 0.47; summed over that group's 3 donor atoms, 0.86", "H–Cl 2.60 Å, order 0.00"], "forming": ["Ru–Cl 2.42 Å, order 0.82", "H–C 1.10 Å, order 0.95"], "charge_on_the_first_reactants_atoms_e": 0.28}, {"what": "an intermediate that of the reacting bonds has only the old Ru–C and the new H–C", "enthalpy_over_the_free_reactants_at_298_K_kJ_mol": {"ωB97M-V": 59.3, "PW6B95-D3(BJ)": 58.9, "PBE0-D3(BJ)": 57.9, "r²SCAN-D4": 60.8, "range": "2.9 kJ/mol, 5% of their mean size", "signs": "agree"}, "entropy_at_298_K_J_mol_K": -133.1, "parting": ["Ru–C 2.16 Å, order 0.54; summed over that group's 3 donor atoms, 1.45", "H–Cl 2.18 Å, order 0.25"], "forming": ["Ru–Cl 3.82 Å, order 0.06", "H–C 1.21 Å, order 0.62"], "other_bonds_between_the_two": ["Ru–H 1.92 Å, order 0.21"], "charge_on_the_first_reactants_atoms_e": 0.55}]}], "rates": {"°C": [100, 200, 300, 400], "log10_rate_constant_cm3_per_molecule_and_s": {"ωB97M-V": [-22.3, -20.3, -19.0, -18.1], "PW6B95-D3(BJ)": [-21.5, -19.7, -18.6, -17.7], "PBE0-D3(BJ)": [-22.8, -20.6, -19.2, -18.2], "r²SCAN-D4": [-22.2, -20.1, -18.8, -17.9], "range": [1.3, 0.9, 0.6, 0.5]}, "ωB97M-V_log10_chance_per_collision": [-12.9, -10.9, -9.7, -8.8], "ωB97M-V_limited_at_300_°C_by": "a saddle"}, "run_times": ["search over shapes, conformers and spins, with the learned potential OrbMol-v2, 2 runs (30 to 37 atoms): 169 to 225 s each on 16 vCPUs (AMD EPYC).", "ωB97X-D3(BJ) relaxations and vibrations, and single points in four functionals, in PySCF, 2 runs (30 to 37 atoms): 7,027 to 7,292 s each on 16 vCPUs (AMD EPYC).", "search over shapes, conformers and spins, with the learned potential OrbMol-v2, 2 runs (2 to 9 atoms): 10 to 29 s each on 4 vCPUs (AMD EPYC).", "ωB97X-D3(BJ) relaxations and vibrations, and single points in four functionals, in PySCF, 2 runs (2 to 9 atoms): 8 to 117 s each on 4 vCPUs (AMD EPYC).", "search for a reaction's path, with the learned potential OrbMol-v2, 2 runs (39 atoms): 3,668 to 5,544 s each on 16 vCPUs (AMD EPYC).", "ωB97X-D3(BJ) saddle search and vibrations, and single points in four functionals, in PySCF, 2 runs (39 atoms): 6,992 to 9,197 s each on 16 vCPUs (AMD EPYC, Intel Xeon).", "ωB97X-D3(BJ) relaxation of a complex, its vibrations, and single points in four functionals, in PySCF, 2 runs (39 atoms): 8,799 to 15,382 s each on 16 vCPUs (AMD EPYC)."]}